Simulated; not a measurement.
{"formula": "Rb2HgF5", "space_group": "C2/c", "property": "magnetic ground state among collinear orders", "method": {"name": "r²SCAN", "program": "dft", "known_error": "On insulators without a U in our tests, it told rightly whether a magnet has a net moment or is an antiferromagnet in 124 of 135, missed measured ordered moments by 0.4 μB on average, and gave an order to 9 of 22 that really have none. Its competing phases and elements may have used any of our builds. Put on one zero, their energies agreed within 0.13 meV per atom in nine of ten, but about one magnetic run in fifty ended in another state."}, "notes": ["The moments are spins alone, and a site's is that within a sphere whose radius is about 0.4 of its atom's shortest bond.", "A label such as F2 counts that element's sites, in the structure's order.", "The values with spin–orbit coupling rest on a further run, with no atom moved and the spins started along c. All the others leave it out."], "caution": "Some of these results are doubtful; see the notes after them.", "values": {"magnetic_order": "antiferromagnetic", "kind_of_order_is_decided_in_this_method": true, "net_moment_μB_per_formula_unit": 0.0, "site_moments_μB": {"Hg": [0.34, -0.34], "F2": [0.16, -0.16], "F3": [0.17, -0.17]}, "with_spin_orbit": {"sizes_of_spin_moments_μB": {"Hg": 0.34, "F": {"from": 0.01, "to": 0.17}}}, "without_it_on_the_same_k_points": {"sizes_of_spin_moments_μB": {"Hg": 0.34, "F": {"from": 0.01, "to": 0.17}}}, "list_of_orders": [{"order": "the ground state's order (spins opposed in none of the Hg–Hg pairs at 4.51 Å, all at 6.12 Å and half at 7.01 Å)", "energy_meV_per_magnetic_atom": -1.1}, {"order": "spins opposed in all of the Hg–Hg pairs at 4.51 Å, all at 6.12 Å and half at 7.01 Å", "energy_meV_per_magnetic_atom": -0.9}, {"order": "spins opposed in all of the Hg–Hg pairs at 4.51 Å, none at 6.12 Å and all at 7.01 Å", "energy_meV_per_magnetic_atom": -0.1}, {"order": "spins opposed in none of the Hg–Hg pairs at 4.51 Å, none at 6.12 Å and all at 7.01 Å", "energy_meV_per_magnetic_atom": -0.1}, {"order": "parallel spins", "energy_meV_per_magnetic_atom": 0}]}, "structure": {"cell": {"a": 12.609, "b": 6.118, "c": 9.027, "beta": 110.01}, "sites": [["Rb", "8f", 0.1635, 0.459, 0.3314], ["Hg", "4a", 0, 0, 0], ["F", "4e", 0, 0.1298, 0.25], ["F", "8f", 0.1234, 0.2438, 0.5902], ["F", "8f", 0.1321, 0.2193, 0.0354]], "relaxed_in": "r²SCAN", "starting_structure": "a guess, made by putting other elements into another crystal's structure, and relaxing or resizing it with learned potentials"}, "ground_state": {"method": "r²SCAN", "program": "dft", "energy_above_hull_meV_per_atom": 0}, "notes_on_the_results": {"notes": ["By their coarse meshes of k-points, the list's energies can be several meV off.", "Spins are parallel out to 4.51 Å, and opposed in all of the Hg–Hg pairs at 6.12 Å and in half at 7.01 Å. The spins form alternating (110) layers, 5.4 Å apart. The pairs that F bridges at over 140° are Hg–F–Hg at 4.51 Å (141°), all parallel.", "This is the lowest state found from nine collinear starts. The list's distances and energies, per Hg, are from rougher runs with fewer k-points, on the structure relaxed from parallel spins. With the full k-points, and relaxed only where that promised a gain, this state lies 1.1 meV per Hg below parallel spins. Relaxing this order promised next to no gain, so its structure is the one to which the parallel start relaxed. The list leaves out further states, from −0.1 up.", "The ground state's band edges weren't searched for again with spin–orbit coupling, so its gap with that may be too wide.", "In r²SCAN, a gap as narrow as this crystal's is often half the real one, or less."]}}